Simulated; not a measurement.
{"series": "The ideal strength of diamond-cubic Ge in tension along [1 1 1], by its share of Sn on Ge sites", "what_changes": "the guest's share, in an ordered cell", "about": "These values are gathered from the members' own records, and the series may have further members that aren't given here. A pair of members is compared in the methods that have both. The methods disagree on it if two put it in opposite orders, each by more than any stated margin, and it's otherwise too close to tell if one is within that margin. Signs are counted likewise. A percentage is null where the mean size is within the margin. Agreement between methods doesn't show that they're right.", "quantities": [{"quantity": "the peak stress, in GPa", "methods_and_checks": ["The ideal strength is the first peak of the true stress against the engineering strain, along a path that keeps the cell's periodicity and the symmetry that the load leaves. It is an upper bound for a crystal with no defects, and real ones usually fail far below it. But where a guest's first peak comes at under 65% of the strain of the pure host's, its path is followed on, and a clearly higher peak is given in its place, unless the cell keeps a strain of over 5% along the load, or a change in energy of over 0.2 eV, once it's unloaded from there. Each functional followed its own path in VASP 6.6.1 (a patched build), but any value of HSE06's is an estimate from a single point. Earlier instabilities were tested only in the pure host. Values of this sort haven't been checked against measurements."], "members": [{"member": "1 of 32 Ge sites", "note": "HSE06's estimate is rough, since on its coarser k-mesh the same estimate of r²SCAN's own stress is 20% off.", "r2SCAN": 14.1, "PBEsol": 13.2, "RPBE": 10.6, "HSE06": 14.8}, {"member": "1 of 16 Ge sites", "note": "HSE06's estimate is rough, since on its coarser k-mesh the same estimate of r²SCAN's own stress is 18% off.", "r2SCAN": 13.4, "PBEsol": 12.6, "RPBE": 10.1, "HSE06": 13.9}, {"member": "1 of 8 Ge sites", "note": "HSE06's estimate is rough, since on its coarser k-mesh the same estimate of r²SCAN's own stress is 18% off.", "r2SCAN": 12.9, "PBEsol": 12.0, "RPBE": 9.69, "HSE06": 13.9}, {"member": "1 of 2 Ge sites", "note": "HSE06's estimate is rough, since on its coarser k-mesh the same estimate of r²SCAN's own stress is 6% off.", "r2SCAN": 10.9, "PBEsol": 10.2, "RPBE": 8.15, "HSE06": 11.3}], "agreement": {"margin": 0.2, "all methods": {"on_each_member's_sign": {"agree": 4, "disagree": 0}, "on_each_pair's_order": {"agree": 5, "disagree": 0, "too_close_to_tell": 1}}, "PBEsol against r2SCAN": {"on_each_member's_sign": {"agree": 4, "disagree": 0}, "on_each_pair's_order": {"agree": 6, "disagree": 0}, "mean_difference": -0.825, "mean_absolute_difference_as_percent_of_the_mean_size": 6.4, "mean_absolute_difference_in_changes_between_members_as_percent_of_their_mean_size": 6.9}, "RPBE against r2SCAN": {"on_each_member's_sign": {"agree": 4, "disagree": 0}, "on_each_pair's_order": {"agree": 6, "disagree": 0}, "mean_difference": -3.19, "mean_absolute_difference_as_percent_of_the_mean_size": 24.9, "mean_absolute_difference_in_changes_between_members_as_percent_of_their_mean_size": 23.2}, "HSE06 against r2SCAN": {"on_each_member's_sign": {"agree": 4, "disagree": 0}, "on_each_pair's_order": {"agree": 5, "disagree": 0, "too_close_to_tell": 1}, "mean_difference": 0.65, "mean_absolute_difference_as_percent_of_the_mean_size": 5.1, "mean_absolute_difference_in_changes_between_members_as_percent_of_their_mean_size": 19.8}}}, {"quantity": "the peak stress's change from the pure host's, in per cent", "methods_and_checks": ["The ideal strength is the first peak of the true stress against the engineering strain, along a path that keeps the cell's periodicity and the symmetry that the load leaves. It is an upper bound for a crystal with no defects, and real ones usually fail far below it. But where a guest's first peak comes at under 65% of the strain of the pure host's, its path is followed on, and a clearly higher peak is given in its place, unless the cell keeps a strain of over 5% along the load, or a change in energy of over 0.2 eV, once it's unloaded from there. Each functional followed its own path in VASP 6.6.1 (a patched build), but any value of HSE06's is an estimate from a single point. Earlier instabilities were tested only in the pure host. Values of this sort haven't been checked against measurements."], "members": [{"member": "1 of 32 Ge sites", "note": "HSE06's estimate is rough, since on its coarser k-mesh the same estimate of r²SCAN's own stress is 20% off.", "r2SCAN": -3.1, "PBEsol": -3.0, "RPBE": -2.2}, {"member": "1 of 16 Ge sites", "note": "HSE06's estimate is rough, since on its coarser k-mesh the same estimate of r²SCAN's own stress is 18% off.", "r2SCAN": -7.7, "PBEsol": -7.5, "RPBE": -7.6}, {"member": "1 of 8 Ge sites", "note": "HSE06's estimate is rough, since on its coarser k-mesh the same estimate of r²SCAN's own stress is 18% off.", "r2SCAN": -11.1, "PBEsol": -12.0, "RPBE": -10.9}, {"member": "1 of 2 Ge sites", "note": "HSE06's estimate is rough, since on its coarser k-mesh the same estimate of r²SCAN's own stress is 6% off.", "r2SCAN": -25.2, "PBEsol": -25.1, "RPBE": -25.3}], "agreement": {"margin": 2.0, "all methods": {"on_each_member's_sign": {"agree": 4, "disagree": 0}, "on_each_pair's_order": {"agree": 6, "disagree": 0}}, "PBEsol against r2SCAN": {"on_each_member's_sign": {"agree": 4, "disagree": 0}, "on_each_pair's_order": {"agree": 6, "disagree": 0}, "mean_difference": -0.125, "mean_absolute_difference_as_percent_of_the_mean_size": 2.8, "mean_absolute_difference_in_changes_between_members_as_percent_of_their_mean_size": 4.7}, "RPBE against r2SCAN": {"on_each_member's_sign": {"agree": 4, "disagree": 0}, "on_each_pair's_order": {"agree": 6, "disagree": 0}, "mean_difference": 0.275, "mean_absolute_difference_as_percent_of_the_mean_size": 2.8, "mean_absolute_difference_in_changes_between_members_as_percent_of_their_mean_size": 4.4}}}]}